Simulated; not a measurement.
{"formula": "Tl2UO2(PO4)2", "space_group": "P-1", "property": "orbital make-up of the electronic states", "method": {"name": "r²SCAN, with Löwdin's projections of the states", "program": "our DFT code", "known_error": "In our tests on 61 crystals, our DFT code and VASP agreed within 0.05 eV on a centre and 1 point on a share nine times in ten, but another choice of orbitals often changes a share by 10 to 60% of itself, and typically moves a centre by 0.1 eV, or by 0.3 for an early metal's d and 0.7 for a metal's p."}, "notes": ["Our DFT code projects the states on free atoms' orbitals, made orthogonal by Löwdin's method, and our own script averages over energy, so counts and shares are approximate.", "A shell's centre is the mean energy of the middle 80% of its filled states, over all its element's atoms, and its marks are the means around their 10% and 90% points. Its count includes its share of the bonds, so a formally empty shell has one too.", "What a shell has below the lowest energy that is counted, as in the 2s bands of N, O and F, is left out, so its count can be short.", "Energies are from the valence-band top, and states are counted down to −12 eV, or −17 for Tl 6s. A shell may have gaps between its marks, so its centre is a mean and needn't be a level. Weight in a distant band can pull a mark far out, and the centre too.", "In reality the 5f states of U are much changed by spin–orbit coupling and by correlation, which are left out, so their figures are only a rough guide.", "The shares of the highest filled and the lowest empty state are means over any states that are degenerate with them. Those within 0.3 eV can differ, since a flatter band nearby can outweigh that state.", "The rest of the states lies in shells that aren't named, such as most elements' outer s, or in no orbital, as between the atoms. Most metals' empty p shells aren't projected on, so their neighbours' counts and shares take in part of that weight.", "The d shell of U is wide enough to take in part of the neighbours' states, so its weight in the filled states can be too high.", "These states are calculated without spin–orbit coupling, which would split Tl 6p.", "The remaining notes are on the crystal's structure and ground state.", "Where empty 5f levels set the gap, that in r²SCAN can be far narrower than a hybrid functional's, and we haven't tested it against measurement."], "caution": "The crystal's structure or ground state is in some doubt; see the notes after the results.", "structure": {"cell": {"a": 6.591, "b": 6.716, "c": 10.716, "alpha": 80.56, "beta": 73.4, "gamma": 78.52}, "sites": [["Tl", "2i", 0.215, 0.2913, 0.025], ["Tl", "2i", 0.2473, 0.9584, 0.6901], ["U", "2i", 0.3691, 0.6036, 0.349], ["P", "2i", 0.1134, 0.4736, 0.7062], ["P", "2i", 0.2943, 0.7802, 0.0258], ["O", "2i", -0.018, 0.6624, 0.7677], ["O", "2i", 0.0209, 0.6508, 0.3372], ["O", "2i", 0.1546, 0.6431, -0.0077], ["O", "2i", 0.147, 0.9747, 0.0751], ["O", "2i", 0.2518, 0.3362, 0.7933], ["O", "2i", 0.2907, 0.537, 0.5818], ["O", "2i", 0.3433, 0.8658, 0.371], ["O", "2i", 0.4009, 0.6503, 0.1298], ["O", "2i", 0.3841, 0.3382, 0.3442], ["O", "2i", 0.4823, 0.831, 0.9086]], "relaxed_in": "r²SCAN", "starting_structure": "a guess, made by putting other elements into another crystal's structure, and relaxing or resizing it with learned potentials"}, "values": {"filled_shells": {"Tl 6s": {"electrons_per_atom": 1.3, "centre_eV": -2.84, "lower_mark_eV": -6.9, "upper_mark_eV": -0.2}, "Tl 6p": {"electrons_per_atom": 0.6, "centre_eV": -3.77, "lower_mark_eV": -7.0, "upper_mark_eV": -1.4}, "U 6d": {"electrons_per_atom": 1.7, "centre_eV": -3.64, "lower_mark_eV": -6.2, "upper_mark_eV": -2.0}, "U 5f": {"electrons_per_atom": 2.6, "centre_eV": -1.82, "lower_mark_eV": -4.2, "upper_mark_eV": -0.4}, "P 3p": {"electrons_per_atom": 1.1, "centre_eV": -5.05, "lower_mark_eV": -6.3, "upper_mark_eV": -2.9}, "O 2p": {"electrons_per_atom": 4.8, "centre_eV": -2.75, "lower_mark_eV": -6.1, "upper_mark_eV": -0.6}}, "shares_within_0.3_eV_of_the_valence_band_top_percent": {"O 2p": 63, "Tl 6s": 23, "U 5f": 9, "Tl 6p": 1, "the rest": 4}, "shares_within_0.3_eV_of_the_conduction_band_bottom_percent": {"U 5f": 80, "Tl 6s": 9, "O 2p": 6, "Tl 6p": 1, "P 3p": 1, "the rest": 3}, "shares_of_the_highest_filled_state_percent": {"O 2p": 63, "Tl 6s": 22, "U 5f": 9, "Tl 6p": 1, "the rest": 4}, "shares_of_the_lowest_empty_state_percent": {"Tl 6s": 50, "O 2p": 25, "Tl 6p": 4, "U 5f": 3, "P 3p": 2, "the rest": 15}}, "ground_state": {"method": "r²SCAN", "program": "our DFT code", "energy_above_hull_meV_per_atom": 0, "magnetic_order": "none"}, "notes_on_the_results": {"notes": ["The remaining notes are on the crystal's structure and ground state.", "The crystal's relaxation moved far from the starting structure."]}, "run_times": {"this_property": ["Our DFT code, r²SCAN single point with density of states (30 atoms, 48 k-points, 486-point k-mesh for the density of states): 3.8 min on 16 vCPUs (Intel Xeon)."]}}